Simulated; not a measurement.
{"material": "I4/mmm Ba₂ZnN₂(001) on Fm-3m LiF(100)", "family": "junctions of semiconductors and insulators", "design": {"substrate": "LiF", "film": "Ba2ZnN2", "fit": 1}, "method": "One abrupt interface between two stoichiometric slabs in vacuum, at 0 K, with the film strained to the substrate. Indices are on the axes of each space group's standard setting. Each crystal was relaxed beforehand in r²SCAN+rVV10 in VASP. The learned potential PET-MAD ranked its faces and endings, and with D3 chose the arrangement, and but for magnetic metals and some other magnets set the film's thinning and inner displacements and each slab's far face, which DFT holds as they are. r²SCAN+rVV10 in our DFT code (PAW, 480 eV, dipole correction) relaxed up to 6 Å on each side of the interface, and the same atoms of each slab alone, for up to three pairs of endings. The values are those of the pair with the highest work of separation less the cost of its two cuts, which is the potential's less what the bare slabs gain in DFT. Band edges are those of the unstrained bulk crystals in HSE06, plus any spin–orbit shift from r²SCAN in VASP, lined up by the atoms' potentials in each slab's middle, and followed to the interface along any field there.", "check_against_measurements": {"summary": "The valence offsets were compared with published measurements on 103 pairs, whatever face was measured, and the conduction offsets on 40, many of them derived from measured gaps. They were 0.91 and 0.93 eV off (root mean square). Half of the valence offsets were within 0.38 eV, but 19 missed by over 1 eV, and the worst by 3.9 eV. Sorted afterwards, those with a face that is said to be made neutral by a partly filled plane, or with a warning of a field, did no better than predicting no change, and those with a gap of over 6 eV were about 1.2 eV off. The work and the dipole are unchecked. About a fifth of the library was added after this comparison: most of its magnets, ordered alloys and semimetals, every crystal of over 24 atoms, and those with Pr, Nd or a noble gas.", "properties": {"valence offset": {"bar": "missed, with a mean error in a change of 0.92 eV, against a bar of 0.35 and 1.76 for predicting no change", "least_change_taken_as_resolved": "0.95 eV"}, "conduction offset": {"bar": "missed, with a mean error in a change of 0.70 eV, against a bar of 0.35 and 1.42 for predicting no change", "least_change_taken_as_resolved": "0.95 eV"}}}, "known_limit": "Our DFT code often warns that a k-mesh, which is shifted off Γ, lacks the crystal's symmetry. For 107 bulk crystals with that warning, the HSE06 gaps were within 0.1 eV of VASP's. Its effect on the slabs is untested.", "warnings": ["Nothing tests how far the two crystals would react in time, or whether this interface could be grown. Other faces, endings or oxygen contents can give very different values."], "caution": "Some of these results are doubtful; see the notes after them.", "substrate": {"formula": "LiF", "space_group": "Fm-3m", "lattice_lengths_A": [3.966, 3.966, 3.966], "face": "(100)", "cells_in_the_ending": 1, "outer_planes_before_relaxing": "LiF, LiF at 2.0 Å", "on_the_relaxed_bare_face": "each element's outermost atom lies at a depth of 0.0 Å for F and 0.1 Å for Li", "hse06_gap_eV": 11.85, "r2scan_rvv10_gap_without_spin_orbit_coupling_eV": 10.43, "spin_orbit_coupling_included": false, "bare_ionisation_energy_eV": 9.3, "bare_electron_affinity_eV": -2.55}, "film": {"formula": "Ba2ZnN2", "space_group": "I4/mmm", "lattice_lengths_A": [4.146, 4.146, 12.914], "face": "(001)", "cells_in_the_ending": 1, "outer_planes_before_relaxing": "BaN, Zn at 2.0 Å", "on_the_relaxed_bare_face": "each element's outermost atom lies at a depth of 0.0 Å for Ba, 0.4 Å for N and 2.2 Å for Zn", "note": "The lattice lengths are the unstrained crystal's, and the bare levels the strained film's.", "hse06_gap_eV": 1.18, "r2scan_rvv10_gap_without_spin_orbit_coupling_eV": 0.67, "spin_orbit_coupling_included": true, "bare_ionisation_energy_eV": 2.55, "bare_electron_affinity_eV": 1.37}, "fit": "1 cell of Ba₂ZnN₂(001) on 2 of LiF(100), with [100] along [001], in 15.7 Å² and 56 atoms; the film is strained by −4.3% and −4.3% in the plane and +4.1% along its normal", "values": {"valence_offset_eV": 6.55, "conduction_offset_eV": -4.11, "work_of_separation_J_per_m2": 0.52, "shortest_distance_across_A": 2.15, "interface_dipole_eV": -0.2, "alignment": "straddling (type I), with the lower conduction edge in Ba₂ZnN₂ and the higher valence edge in Ba₂ZnN₂"}, "standard_errors": {}, "definitions": {"valence_offset_eV": "The film's valence edge less the substrate's.", "conduction_offset_eV": "The film's conduction edge less the substrate's.", "work_of_separation_J_per_m2": "The energy to part the interface into two relaxed slabs, with the film still strained.", "shortest_distance_across_A": "The shortest distance between an atom of the substrate and one of the film.", "interface_dipole_eV": "How far joining raises the film's levels against the substrate's, from where a common vacuum level puts them."}, "search": ["the learned potential PET-MAD, with D3's dispersion, relaxed 32 placings, and has a work of separation of 0.86 J/m² for this one", "LiF ends, before relaxing and in one cell of its face, in LiF, LiF at 2.0 Å", "Ba₂ZnN₂ ends, before relaxing and in one cell of its face, in BaN, Zn at 2.0 Å"], "other_endings": [], "bonding": "shortest distance across 2.15 Å (N–Li, the film's atom first); contacts within 1.17 times their covalent radii and 0.7 Å of both atoms' shortest: N–Li 6.4 per nm² at 2.15 Å, Ba–Li 6.4 per nm² at 2.81 Å, Ba–F 25.4 per nm² at 3.10–3.12 Å", "structure": {"cell_A": [[2.805, 2.805, 0.0], [-2.805, 2.805, 0.0], [0.0, 0.0, 57.6]], "symbols": "Li F Li F Li F Li F Li F Li F Li F Li F Li F Li F Li F Li F Li F Li F Li F Li F Li F Li F Ba N Zn N Ba Ba N Zn N Ba Ba N Zn N Ba Ba N Zn N Ba", "substrate_atoms": 36, "positions_from_the_learned_potential_A": [[0.0, 5.61, 7.24], [-1.4, 4.21, 7.16], [-1.4, 4.21, 9.17], [-2.8, 2.8, 9.18], [0.0, 0.0, 11.17], [1.4, 1.4, 11.17], [1.4, 1.4, 13.15], [0.0, 0.0, 13.15], [0.0, 0.0, 15.14], [-1.4, 4.21, 15.14], [1.4, 1.4, 17.12], [0.0, 0.0, 17.12], [2.8, 2.81, 19.05], [1.4, 1.41, 19.15], [1.4, 1.41, 21.06], [2.8, 2.8, 21.22], [-0.0, 5.6, 23.23], [1.4, 1.41, 23.29], [0.0, 2.8, 7.24], [-1.4, 1.4, 7.16], [-1.4, 1.4, 9.17], [0.0, 2.8, 9.18], [0.0, 2.8, 11.17], [-1.4, 1.4, 11.17], [-1.4, 1.4, 13.15], [0.0, 2.8, 13.15], [0.0, 2.8, 15.14], [-1.4, 1.4, 15.14], [-1.4, 1.4, 17.12], [0.0, 2.8, 17.12], [-0.0, 2.81, 19.04], [-1.4, 1.4, 19.15], [1.4, 4.21, 21.06], [-0.0, 2.81, 21.12], [-0.01, 2.82, 22.91], [-1.4, 1.41, 23.29], [0.0, 5.53, 50.44], [0.0, 2.71, 49.95], [-0.01, 2.72, 48.14], [-0.02, 2.72, 46.33], [-0.01, 5.52, 46.11], [-0.01, 2.72, 43.62], [-0.01, 5.52, 43.33], [-0.01, 5.52, 41.51], [-0.01, 5.52, 39.69], [-0.01, 2.72, 39.4], [-0.01, 5.52, 36.89], [-0.01, 2.72, 36.61], [-0.01, 2.72, 34.79], [-0.01, 2.71, 32.97], [-0.01, 5.52, 32.68], [-0.01, 2.72, 30.16], [-0.01, 5.51, 30.01], [-0.01, 5.53, 28.19], [-0.01, 5.59, 26.41], [-0.0, 2.71, 25.87]], "relaxed_positions_A": [[0.0, 5.61, 7.24], [-1.4, 4.21, 7.16], [-1.4, 4.21, 9.17], [-2.8, 2.8, 9.18], [0.0, 0.0, 11.17], [1.4, 1.4, 11.17], [1.4, 1.4, 13.15], [0.0, 0.0, 13.15], [0.0, 0.0, 15.14], [-1.4, 4.21, 15.14], [1.4, 1.4, 17.12], [0.0, 0.0, 17.12], [2.8, 2.8, 19.13], [1.4, 1.4, 19.12], [1.4, 1.4, 21.13], [2.8, 2.8, 21.1], [-0.0, 5.59, 23.83], [1.4, 1.4, 23.28], [0.0, 2.8, 7.24], [-1.4, 1.4, 7.16], [-1.4, 1.4, 9.17], [0.0, 2.8, 9.18], [0.0, 2.8, 11.17], [-1.4, 1.4, 11.17], [-1.4, 1.4, 13.15], [0.0, 2.8, 13.15], [0.0, 2.8, 15.14], [-1.4, 1.4, 15.14], [-1.4, 1.4, 17.12], [0.0, 2.8, 17.12], [0.0, 2.8, 19.09], [-1.4, 1.4, 19.12], [1.4, 4.2, 21.13], [0.0, 2.8, 21.1], [-0.0, 2.8, 22.87], [-1.4, 1.4, 23.28], [0.01, 5.56, 50.14], [0.02, 2.75, 49.64], [0.0, 2.75, 47.84], [-0.01, 2.75, 46.02], [-0.0, 5.56, 45.8], [0.0, 2.75, 43.31], [0.0, 5.56, 43.03], [-0.0, 5.56, 41.2], [-0.0, 5.55, 39.38], [-0.0, 2.75, 39.1], [0.0, 5.56, 36.59], [0.0, 2.75, 36.3], [-0.0, 2.75, 34.48], [-0.0, 2.75, 32.66], [-0.0, 5.56, 32.37], [-0.0, 2.76, 29.89], [0.0, 5.56, 29.61], [0.0, 5.57, 27.79], [0.0, 5.59, 25.98], [0.0, 2.77, 25.68]], "largest_force_eV_per_A": 0.04}, "notes_on_the_results": {"warnings": ["Alone, the slab of Ba₂ZnN₂ has states deep in its gap, as a face that isn't fully reconstructed does. Its bare levels, the dipole and the work may therefore be far from a real surface's, and so may the line-up where the crystals hardly bond.", "The joined cell has next to no gap in r²SCAN, so the offsets depend on how the states there are filled."]}, "run_times": ["structure search with the learned potential PET-MAD and D3 (56 atoms): 88 s on 16 vCPUs (AMD EPYC).", "r²SCAN+rVV10 potentials and edges of a bulk crystal in our DFT code, 2 runs (2 to 5 atoms): 4 to 5 s each on 16 vCPUs (AMD EPYC).", "HSE06 band edges of a bulk crystal in our DFT code, 2 runs (2 to 5 atoms): 4 to 9 s each on 16 vCPUs (AMD EPYC, Intel Xeon).", "r²SCAN+rVV10 relaxation of a slab in our DFT code, 2 runs (20 to 56 atoms): 110 to 1,096 s each on 16 vCPUs (Intel Xeon).", "r²SCAN+rVV10 single point of a slab in our DFT code, 2 runs (20 to 56 atoms): 156 to 272 s each on 16 vCPUs (Intel Xeon).", "r²SCAN+rVV10 relaxation of a slab in our DFT code (36 atoms): 28 s on 16 vCPUs (Intel Xeon).", "r²SCAN+rVV10 single point of a slab in our DFT code (36 atoms): 14 s on 16 vCPUs (Intel Xeon)."]}